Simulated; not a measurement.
{"series": "F at the Σ5 (210)[001] symmetric tilt boundary of bcc metals", "what_changes": "the host", "about": "These values are gathered from the members' own records, and the series may have further members that aren't given here. A pair of members is compared in the methods that have both. The methods disagree on it if two put it in opposite orders, each by more than any stated margin, and it's otherwise too close to tell if one is within that margin. Signs are counted likewise. A percentage is null where the mean size is within the margin. Agreement between methods doesn't show that they're right.", "quantities": [{"quantity": "segregation energy, in eV: the guest's lowest form at the boundary less its lowest in the bulk, so negative where it's bound", "methods_and_checks": ["r²SCAN relaxations, from a learned potential's search, with the other methods as single points on those structures, scaled to their own lattices. They're at 0 K, with one guest in a small periodic cell. In our tests on 14 cases in metals, twice the area moved the lowest segregation energy by 0.04 eV on average (6% of the mean size, and at most 0.20 eV), and the change in the work of separation by 0.05 eV on average (5% of the mean size, and at most 0.39 eV). Harder searches on other potentials found a form over 0.05 eV lower, in the bulk or at the boundary, in none of 40 random cases, and on the faces in 1 of 40. This sort missed its lab check, of segregation energies in metals. Differences between guests' enthalpies in one metal were off by 0.43 eV, or 139% of their measured size. The median of three of our higher-energy boundaries stood for a polycrystal. Ours is the lowest site's energy at 0 K, while a measurement is made hot, and averages over many sites."], "members": [{"member": "Mo", "r²SCAN": -2.69, "PBEsol": -2.51, "RPBE": -2.45}, {"member": "W", "r²SCAN": -3.45, "PBEsol": -3.16, "RPBE": -3.11}], "agreement": {"margin": 0.05, "all methods": {"on_each_member's_sign": {"agree": 2, "disagree": 0}, "on_each_pair's_order": {"agree": 1, "disagree": 0}}, "PBEsol against r²SCAN": {"on_each_member's_sign": {"agree": 2, "disagree": 0}, "on_each_pair's_order": {"agree": 1, "disagree": 0}, "mean_difference": 0.235, "mean_absolute_difference_as_percent_of_the_mean_size": 7.7, "mean_absolute_difference_in_changes_between_members_as_percent_of_their_mean_size": 14.5}, "RPBE against r²SCAN": {"on_each_member's_sign": {"agree": 2, "disagree": 0}, "on_each_pair's_order": {"agree": 1, "disagree": 0}, "mean_difference": 0.29, "mean_absolute_difference_as_percent_of_the_mean_size": 9.4, "mean_absolute_difference_in_changes_between_members_as_percent_of_their_mean_size": 13.2}}}, {"quantity": "change in the ideal work of separation, in eV for each guest, when the boundary is parted into two free faces, with the guest in its lowest form on or just under either face", "methods_and_checks": ["r²SCAN relaxations, from a learned potential's search, with the other methods as single points on those structures, scaled to their own lattices. They're at 0 K, with one guest in a small periodic cell. In our tests on 14 cases in metals, twice the area moved the lowest segregation energy by 0.04 eV on average (6% of the mean size, and at most 0.20 eV), and the change in the work of separation by 0.05 eV on average (5% of the mean size, and at most 0.39 eV). Harder searches on other potentials found a form over 0.05 eV lower, in the bulk or at the boundary, in none of 40 random cases, and on the faces in 1 of 40. This sort passed its lab check, of the sign of a guest's effect on cohesion in metals. Most of those measurements are loose, and the size of the change is unchecked."], "members": [{"member": "Mo", "r²SCAN": -3.27, "PBEsol": -3.29, "RPBE": -3.38}, {"member": "W", "r²SCAN": -3.86, "PBEsol": -3.88, "RPBE": -4.05}], "agreement": {"margin": 0.05, "all methods": {"on_each_member's_sign": {"agree": 2, "disagree": 0}, "on_each_pair's_order": {"agree": 1, "disagree": 0}}, "PBEsol against r²SCAN": {"on_each_member's_sign": {"agree": 2, "disagree": 0}, "on_each_pair's_order": {"agree": 1, "disagree": 0}, "mean_difference": -0.02, "mean_absolute_difference_as_percent_of_the_mean_size": 0.6, "mean_absolute_difference_in_changes_between_members_as_percent_of_their_mean_size": 0.0}, "RPBE against r²SCAN": {"on_each_member's_sign": {"agree": 2, "disagree": 0}, "on_each_pair's_order": {"agree": 1, "disagree": 0}, "mean_difference": -0.15, "mean_absolute_difference_as_percent_of_the_mean_size": 4.2, "mean_absolute_difference_in_changes_between_members_as_percent_of_their_mean_size": 13.6}}}]}